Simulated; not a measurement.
{"reaction": "ScCl3 + SiH3 → ScCl2 + SiH3Cl", "what": "Abstraction in the gas: SiH3 takes Cl from Sc.", "about": "One reaction of two uncharged molecules in the gas. The first is a precursor for atomic layer or chemical vapour deposition, a fragment of one or the product of its earlier exchanges, and the other a co-reactant, etchant, by-product or radical that it may meet. Such reactions run where doses overlap, and are only analogues of those on a surface. The reaction was listed by rule, so the same pair may react faster in another way, and its molecules may never have been made. Each is taken as a monomer, though some, such as BH3 and many of Al's, dimerise. Formulas show which atoms are joined, and no multiple bonds.", "method": {"program": "PySCF 2.15.1, in Gaussian basis sets with density fitting. Elements beyond Kr have scalar-relativistic core potentials, and lighter ones no relativity.", "search": "The learned potential OrbMol-v2 searched each molecule's shapes, conformers and spins. It sought the path from random guesses with the bonds half made, and by drawing the free molecules together, and followed each saddle down on both sides. Isomers of one complex are taken to interconvert freely.", "structures": "The lowest few forms of each molecule and the lowest path's saddles were relaxed in ωB97X-D3(BJ), in def2-TZVP with def2-SVP on C and H. So were that path's intermediates, and the reactants' complex and the deepest one where the potential binds them by over 34 kJ/mol, in one whole spin. That functional also gave the harmonic vibrations (by finite differences), the dipoles, the Mayer bond orders and the Hirshfeld charges, whose free atoms are spherical, spin-restricted Hartree–Fock ones.", "energies": "Single points on those structures in def2-TZVPD, with no counterpoise correction. ωB97M-V is the main method, and each molecule has the spin that is lowest in it. Open shells are unrestricted, and so is a singlet saddle, pair's complex or molecule with a partly filled d shell, where ωB97X-D3(BJ) finds that lower. Those states were tested for stability only in that functional, from which the others start. The d⁰ molecules of Cr, Ru and Os were tested too, unless a doubt says otherwise, but are taken as open shells only where all four functionals prefer that by 8 kJ/mol or more, since exact exchange favours it. Other singlet molecules are restricted and untested. r²SCAN has no exact exchange, and usually puts barriers too low. Spin–orbit coupling is left out, but for the levels of free O, OH and halogen atoms, which are from separate first-order PBE0 runs in our DFT code.", "CCSD(T)": "On restricted Hartree–Fock orbitals with a frozen core, in def2-TZVPP, plus MP2's change on going to def2-QZVPP. It isn't extrapolated to a complete basis. Transition metals' outer s and p shells, and the d shells of Ga to Br and In to I, are correlated in these valence bases with no counterpoise correction, which overbinds their saddles and complexes (by up to 26 kJ/mol, or 39%, in a few tests in MP2).", "thermal_terms": "Ideal gases at 1 bar, of rigid rotors with unscaled harmonic vibrations, each in one conformer. The entropy of modes under about 100 cm⁻¹ is damped by Grimme's formula. All the methods share these terms.", "rates": "Transition-state theory from the free reactants over each saddle, with Eckart's tunnelling. That is in series with their meeting, as hard spheres 5 Å across, and with the products' parting, by detailed balance with such a meeting (or for a single product, with its falling apart at kT/h). They're forward rates, in the limit of high pressure, with any complex in a steady state. An error of 10 kJ/mol changes one eightfold at 300 °C. The shared entropies' error can be tenfold too, and isn't in the spread."}, "known_errors": ["Against measurements on small molecules, ωB97M-V missed three of our five marks. Its reaction enthalpies are off by 7 kJ/mol on average (8%) in 27 cases with no transition metal, which passed, and by 20 (24%) in 14 with one, which missed. Its 16 rates of abstraction are off threefold on average, which passed. Its 12 other rates are off twentyfold, and their changes between like cases by 106%, which missed. The worst are its only two of transition metals: Ti(NMe2)4 with NH3 is ten million times too slow, for no known reason, and Fe(CO)4 with H2, which changes spin, 20,000 times too fast. Its 20 activation energies are off by 7 kJ/mol (42%), which missed. In that order CCSD(T), which lacks that Ti case, is off by 6%, 16%, elevenfold, eightfold and 21%. Four more cases have no calculated rate. Nearly all the rates are of silanes and germanes, and none is of Mo, W, Ru, Rh or Ir, nor of an exchange between centres, a silylation, an addition to an oxo or a transfer of O.", "In 47 random cases with a rate, most of them small, a separate search from other random starts gave one over ten times higher in 1 (2%), by 300,000 times, and over ten times lower in 2.", "DFT refines only the potential's lowest saddle for a stage, unless that fails. "], "molecules": {"ScCl3": {"spin": "singlet", "reacting_bonds": ["Sc–Cl 2.27 Å, order 1.09"], "charges_e": ["Sc +0.70"], "dipole_D": 0.01, "symmetry_number": 6}, "SiH3": {"spin": "doublet", "dipole_D": 0.01, "symmetry_number": 3}, "ScCl2": {"spin": "doublet", "charges_e": ["Sc +0.66"], "dipole_D": 0.02, "symmetry_number": 2}, "SiH3Cl": {"spin": "singlet", "reacting_bonds": ["Si–Cl 2.05 Å, order 1.13"], "charges_e": ["Si +0.34"], "dipole_D": 1.34, "symmetry_number": 3}}, "reaction_enthalpy_at_298_K_kJ_mol": {"ωB97M-V": 24.8, "PW6B95-D3(BJ)": 41.6, "PBE0-D3(BJ)": 51.1, "r²SCAN-D4": 66.6, "CCSD(T)": 63.8, "range": "41.8 kJ/mol, 84% of their mean size", "signs": "agree"}, "of_which_zero_point_kJ_mol": 8.9, "reaction_entropy_at_298_K_J_mol_K": -8.3, "ωB97M-V_reaction_free_energy_at_1_bar_kJ_mol": {"100 °C": 28.0, "200 °C": 29.0, "300 °C": 30.1, "400 °C": 31.2}, "paths": [{"whole_spin": "doublet", "tries": 264, "path": "The lowest found. A lower one may exist.", "stages": [{"saddle_between": "the reactants' complex and the products' complex, by descents in DFT", "imaginary_mode_cm-1": "112i", "enthalpy_over_the_free_reactants_at_298_K_kJ_mol": {"ωB97M-V": -26.4, "PW6B95-D3(BJ)": -28.7, "PBE0-D3(BJ)": -29.5, "r²SCAN-D4": -23.4, "CCSD(T)": -8.0, "range": "21.5 kJ/mol, 93% of their mean size", "signs": "agree"}, "of_which_zero_point_kJ_mol": 8.4, "entropy_at_298_K_J_mol_K": -144.0, "parting": ["Sc–Cl 2.47 Å, order 0.50"], "forming": ["Si–Cl 2.24 Å, order 0.74"], "other_bonds_between_the_two": ["Sc–Si 2.84 Å, order 0.43"], "charge_on_the_first_reactants_atoms_e": -0.17, "spin_on_them": 0.7, "structure_Å": "Sc 0.00 0.00 0.00; Cl 0.38 -1.63 1.82; Cl -1.63 1.58 0.43; Cl 1.33 -0.30 -1.87; Si -1.21 -2.52 0.51; H -2.48 -1.78 0.53; H -1.34 -3.74 1.35; H -0.70 -2.91 -0.83"}], "lowest_complexes_found": [{"what": "the reactants' complex", "enthalpy_over_the_free_reactants_at_298_K_kJ_mol": {"ωB97M-V": -41.8, "PW6B95-D3(BJ)": -52.0, "PBE0-D3(BJ)": -52.9, "r²SCAN-D4": -50.8, "range": "11.1 kJ/mol, 22% of their mean size", "signs": "agree"}, "entropy_at_298_K_J_mol_K": -112.4, "parting": ["Sc–Cl 2.29 Å, order 1.01"], "forming": ["Si–Cl 3.34 Å, order 0.05"], "other_bonds_between_the_two": ["Sc–Si 2.87 Å, order 0.41"], "charge_on_the_first_reactants_atoms_e": -0.21, "spin_on_them": 0.35}]}], "rates": {"°C": [100, 200, 300, 400], "log10_rate_constant_cm3_per_molecule_and_s": {"ωB97M-V": [-13.4, -12.6, -12.2, -12.0], "PW6B95-D3(BJ)": [-15.7, -14.5, -13.7, -13.1], "PBE0-D3(BJ)": [-17.1, -15.5, -14.5, -13.8], "r²SCAN-D4": [-19.2, -17.2, -15.9, -15.0], "CCSD(T)": [-18.8, -16.9, -15.7, -14.8], "range": [5.8, 4.6, 3.7, 3.0]}, "ωB97M-V_log10_chance_per_collision": [-4.0, -3.3, -2.9, -2.8], "ωB97M-V_limited_at_300_°C_by": "the products' parting, so this is only a ceiling, and the need to line up can make the real rate far lower", "ωB97M-V_tunnelling_factor_at_the_highest_saddle": [1.0, 1.0, 1.0, 1.0]}, "doubts": ["Some of these results are doubtful; see the notes after them."], "notes_on_the_results": {"doubts": ["Its highest saddle lies below the free reactants in electronic energy, where transition-state theory overstates the rate. No barrier was sought on the way into the complex before it."]}, "run_times": ["search over shapes, conformers and spins, with the learned potential OrbMol-v2, 4 runs (3 to 5 atoms): 12 to 13 s each on 4 vCPUs (AMD EPYC).", "ωB97X-D3(BJ) relaxations and vibrations, and single points in four functionals, in PySCF (4 atoms): 77 s on 8 vCPUs (AMD EPYC).", "ωB97X-D3(BJ) relaxations and vibrations, and single points in four functionals, in PySCF, 2 runs (4 to 5 atoms): 22 to 37 s each on 4 vCPUs (AMD EPYC).", "ωB97X-D3(BJ) relaxations and vibrations, and single points in four functionals, in PySCF (3 atoms): 161 s on 16 vCPUs (AMD EPYC).", "search for a reaction's path, with the learned potential OrbMol-v2, 2 runs (8 atoms): 132 to 300 s each on 16 vCPUs (AMD EPYC).", "ωB97X-D3(BJ) saddle search and vibrations, and single points in four functionals, in PySCF (8 atoms): 1,492 s on 8 vCPUs (Intel Xeon).", "ωB97X-D3(BJ) relaxation of a complex, its vibrations, and single points in four functionals, in PySCF (8 atoms): 537 s on 8 vCPUs (Intel Xeon).", "CCSD(T) in a triple-zeta basis, and MP2 in that and a quadruple-zeta one, in PySCF (8 atoms): 4,216 s on 16 vCPUs (AMD EPYC).", "CCSD(T) in a triple-zeta basis, and MP2 in that and a quadruple-zeta one, in PySCF (4 atoms): 182 s on 8 vCPUs (AMD EPYC).", "CCSD(T) in a triple-zeta basis, and MP2 in that and a quadruple-zeta one, in PySCF, 3 runs (3 to 5 atoms): 16 to 361 s each on 4 vCPUs (AMD EPYC)."]}